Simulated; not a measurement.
{"formula": "Y3Au2Sn4", "space_group": "C2/m", "property": "orbital make-up of the electronic states", "method": {"name": "r²SCAN, with Löwdin's projections of the states", "program": "our DFT code", "known_error": "In our tests on 61 crystals, our DFT code and VASP agreed within 0.05 eV on a centre and 1 point on a share nine times in ten, but another choice of orbitals often changes a share by 10 to 60% of itself, and typically moves a centre by 0.1 eV, or by 0.3 for an early metal's d and 0.7 for a metal's p."}, "notes": ["Our DFT code projects the states on free atoms' orbitals, made orthogonal by Löwdin's method, and our own script averages over energy, so counts and shares are approximate.", "A shell's centre is the mean energy of the middle 80% of its filled states, over all its element's atoms, and its marks are the means around their 10% and 90% points. Its count includes its share of the bonds, so a formally empty shell has one too.", "Energies are from the Fermi level, and states are counted down to −12 eV, or −17 for Y 4d, Sn 5s and Sn 5p. A shell may have gaps between its marks, so its centre is a mean and needn't be a level. Weight in a distant band can pull a mark far out, and the centre too.", "Densities of states are of both spins, and are converged to about 5%, except beside narrow peaks and in dips. Those at the Fermi level are averaged over about 0.1 eV, so beside a steep edge they take in its tail.", "The rest of the states lies in shells that aren't named, such as most elements' outer s, or in no orbital, as between the atoms. Most metals' empty p shells aren't projected on, so their neighbours' counts and shares take in part of that weight.", "The d shell of Y is wide enough to take in part of the neighbours' states, so its weight in the filled states and at the Fermi level can be too high.", "These states are calculated without spin–orbit coupling, which would split Au 5d and Sn 5p."], "caution": "The crystal's structure or ground state is in some doubt; see the notes after the results.", "values": {"filled_shells": {"Y 4d": {"electrons_per_atom": 2.1, "centre_eV": -2.34, "lower_mark_eV": -6.9, "upper_mark_eV": -0.3}, "Au 5d": {"electrons_per_atom": 9.6, "centre_eV": -5.18, "lower_mark_eV": -6.0, "upper_mark_eV": -4.1}, "Sn 5s": {"electrons_per_atom": 1.4, "centre_eV": -7.94, "lower_mark_eV": -9.9, "upper_mark_eV": -3.2}, "Sn 5p": {"electrons_per_atom": 3.0, "centre_eV": -3.01, "lower_mark_eV": -6.6, "upper_mark_eV": -0.9}}, "states_at_the_fermi_level_per_eV_per_atom": 0.42, "mean_states_per_eV_per_atom_in_ranges_from_the_fermi_level": {"−1.5 to 0 eV": 0.49, "−0.3 to 0 eV": 0.45, "0 to 0.3 eV": 0.38, "0 to 1.5 eV": 0.37}, "shares_at_the_fermi_level_percent": {"Y 4d": 60, "Sn 5p": 22, "Au 5d": 3, "Sn 5s": 3, "the rest": 11}, "states_at_the_fermi_level_per_eV_per_atom_of_its_element": {"Y 4d": 0.75, "Au 5d": 0.065, "Sn 5s": 0.028, "Sn 5p": 0.2}}, "structure": {"cell": {"a": 11.519, "b": 4.588, "c": 8.942, "beta": 104.34}, "sites": [["Y", "2a", 0, 0, 0], ["Y", "4i", 0.3271, 0, 0.3423], ["Au", "4i", 0.3562, 0, 0.6852], ["Sn", "4i", 0.0347, 0, 0.36], ["Sn", "4i", 0.3101, 0, 0.9651]], "relaxed_in": "r²SCAN", "starting_structure": "a guess, made by putting other elements into a known structure and scaling its cell"}, "ground_state": {"method": "r²SCAN", "program": "our DFT code", "energy_above_hull_meV_per_atom": 170, "magnetic_order": "none"}, "notes_on_the_results": {"notes": ["Within 1.5 eV of the Fermi level the density of states, per eV and atom and averaged over about 0.1 eV, is highest (0.67) at −1.40 eV. Within 1.5 eV of the Fermi level it is lowest (0.20) at +1.00 eV.", "The remaining notes are on the crystal's structure and ground state.", "The crystal's relaxation moved far from the starting structure.", "Started from a learned potential's guess instead, DFT relaxes the crystal into another form, with space group C2/m and 25.00 Å³ per atom, which is 12 meV per atom lower, and which the energy above the hull doesn't count."]}, "run_times": {"this_property": ["Our DFT code, r²SCAN single point with density of states (9 atoms, 324 k-points, 2,048-point k-mesh for the density of states): 44 s on 16 vCPUs (AMD EPYC)."]}}